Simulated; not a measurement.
{"material": "P6₃/mmc Hf(10-11) on I4₁/amd HfSiO₄(100)", "family": "metals on semiconductors and insulators", "design": {"substrate": "HfSiO4", "film": "Hf", "fit": 1}, "method": "One abrupt interface between two stoichiometric slabs in vacuum, at 0 K, with the film strained to the substrate. Indices are on the axes of each space group's standard setting. Each crystal was relaxed beforehand in r²SCAN+rVV10 in VASP. The learned potential PET-MAD ranked its faces and endings, and with D3 chose the arrangement, and but for magnetic metals and some other magnets set the film's thinning and inner displacements and each slab's far face, which DFT holds as they are. r²SCAN+rVV10 in our DFT code (PAW, 480 eV, dipole correction) relaxed up to 6 Å on each side of the interface, and the same atoms of each slab alone, for up to three pairs of endings. The values are those of the pair with the highest work of separation less the cost of its two cuts, which is the potential's less what the bare slabs gain in DFT. Band edges are those of the unstrained bulk crystals in HSE06, plus any spin–orbit shift from r²SCAN in VASP, lined up by the atoms' potentials in each slab's middle, and followed to the interface along any field there.", "check_against_measurements": {"summary": "The barriers were compared with published measurements on 249 pairs, whatever face was measured and with a pair's two barriers related by its measured gap, and were 0.45 eV off for electrons and 0.53 for holes (root mean square), with the largest misses on wide gaps. Their differences between two substrates under one metal beat predicting none, though for electrons only narrowly without the gaps of over 5 eV, but those between two metals on one substrate didn't: they were 0.44 eV off against 0.38, though 70% of those measured at 0.2 eV or more had the right sign. The works were compared with those of 62 pairs, mostly from liquid drops on ceramics or glass and then raised by 28% (the median by which the solid metals' calculated surface energies exceed their liquids' measured surface tensions), and were 0.76 J/m² too high on average, most of all on nitrides, SiC and diamond, and their differences were worse than predicting none (1.04 against 0.54 J/m²). The dipole is unchecked. Where two metals' barriers were calculated to differ by 0.65 eV or more, the measured difference was typically a third of that, so a ranking of metals is the calculation's, and may not hold in real contacts. The 25 electron barriers that were calculated at 0.6 eV or less, with 1.5 eV or more for holes, were 0.5 eV too low on average. About a fifth of the library was added after this comparison: most of its magnets, ordered alloys and semimetals, every crystal of over 24 atoms, and those with Pr, Nd or a noble gas. Eleven electron barriers with those metals, seven of them Cr's, were then 0.77 eV off, or 0.43 without Cr on BN, which was 2.2 eV too low. Three more were stopped unfinished.", "properties": {"electron barrier": {"bar": "missed, with an error in a change of substrate of 0.63 eV, against a bar of 0.40 and 1.31 for predicting no change", "least_change_taken_as_resolved": "0.65 eV"}, "hole barrier": {"bar": "missed, with an error in a change of substrate of 0.80 eV, against a bar of 0.40 and 1.71 for predicting no change", "least_change_taken_as_resolved": "0.8 eV"}}, "failed": {"a barrier's change between two metals on one substrate": "an error of 0.44 eV, against a bar of 0.40 and 0.38 for predicting no change", "work of separation": "an error in a change of 1.04 J/m², against a bar of 0.45 and 0.54 for predicting no change"}}, "known_limit": "Against measurements of liquid metals on crystals with a gap, this method's works of separation did worse than predicting no change. They are those of ideal, clean faces, and can be many times the measured ones, above all on diamond, SiC and nitrides.", "warnings": ["Nothing tests how far the two crystals would react in time, or whether this interface could be grown. Other faces, endings or oxygen contents can give very different values."], "substrate": {"formula": "HfSiO4", "space_group": "I4_1/amd", "lattice_lengths_A": [6.557, 6.557, 5.963], "face": "(100)", "cells_in_the_ending": 1, "outer_planes_before_relaxing": "O₂, Hf₂Si₂O₄ at 1.2 Å, O₂ at 2.4 Å", "on_the_relaxed_bare_face": "each element's outermost atom lies at a depth of 0.0 Å for O, 1.1 Å for Si and 1.2 Å for Hf", "hse06_gap_eV": 7.29, "r2scan_rvv10_gap_without_spin_orbit_coupling_eV": 6.06, "spin_orbit_coupling_included": true, "bare_ionisation_energy_eV": 9.15, "bare_electron_affinity_eV": 1.86}, "film": {"formula": "Hf", "space_group": "P6_3/mmc", "lattice_lengths_A": [3.183, 3.183, 5.022], "face": "(10-11)", "cells_in_the_ending": 1, "outer_planes_before_relaxing": "Hf, Hf at 0.4 Å, Hf at 2.4 Å, Hf at 2.8 Å", "note": "The lattice lengths are the unstrained crystal's, and the bare levels the strained film's.", "bare_work_function_eV": 3.84}, "fit": "4 cells of Hf(10-11) on 2 of HfSiO₄(100), with [1-210] along [010], in 78.2 Å² and 184 atoms; the film is strained by +4.1% and +3.0% in the plane and −2.2% along its normal", "values": {"electron_barrier_eV": 1.86, "hole_barrier_eV": 5.43, "work_of_separation_J_per_m2": 1.84, "shortest_distance_across_A": 2.1, "interface_dipole_eV": 0.12}, "standard_errors": {}, "definitions": {"electron_barrier_eV": "The substrate's conduction edge less the Fermi level.", "hole_barrier_eV": "The Fermi level less the substrate's valence edge.", "work_of_separation_J_per_m2": "The energy to part the interface into two relaxed slabs, with the film still strained.", "shortest_distance_across_A": "The shortest distance between an atom of the substrate and one of the film.", "interface_dipole_eV": "How far joining raises the film's levels against the substrate's, from where a common vacuum level puts them."}, "search": ["the learned potential PET-MAD, with D3's dispersion, relaxed 32 placings, and has a work of separation of 1.88 J/m² for this one", "HfSiO₄ ends, before relaxing and in one cell of its face, in O₂, Hf₂Si₂O₄ at 1.2 Å, O₂ at 2.4 Å", "Hf ends, before relaxing and in one cell of its face, in Hf, Hf at 0.4 Å, Hf at 2.4 Å, Hf at 2.8 Å"], "other_endings": [], "bonding": "shortest distance across 2.10 Å (Hf–O, the film's atom first); contacts within 1.17 times their covalent radii and 0.7 Å of both atoms' shortest: Hf–O 10.2 per nm² at 2.10–2.70 Å, Hf–Hf 2.6 per nm² at 3.11 Å", "structure": {"cell_A": [[0.0, 6.557, 0.0], [-11.925, 0.0, 0.0], [0.0, 0.0, 43.2]], "symbols": "O O Hf Hf Si Si O O O O O O O O Hf Hf Si Si O O O O O O O O Hf Hf Si Si O O O O O O O O Hf Hf Si Si O O O O O O O O Hf Hf Si Si O O O O O O O O Hf Hf Si Si O O O O O O O O Hf Hf Si Si O O O O O O O O Hf Hf Si Si O O O O O O O O Hf Hf Si Si O O O O O O O O Hf Hf Si Si O O O O O O O O Hf Hf Si Si O O O O O O O O Hf Hf Si Si O O O O O O Hf Hf Hf Hf Hf Hf Hf Hf Hf Hf Hf Hf Hf Hf Hf Hf Hf Hf Hf Hf Hf Hf Hf Hf Hf Hf Hf Hf Hf Hf Hf Hf Hf Hf Hf Hf Hf Hf Hf Hf", "substrate_atoms": 144, "positions_from_the_learned_potential_A": [[-1.24, 3.28, 6.56], [-0.25, 0.0, 6.56], [-4.54, 6.56, 7.79], [-2.91, 3.28, 7.79], [-6.0, 3.28, 7.61], [-1.46, 6.55, 7.61], [-4.85, 2.09, 7.61], [-2.6, 1.18, 7.61], [-4.85, 4.46, 7.61], [-2.6, 5.37, 7.61], [-0.48, 6.56, 8.96], [-1.02, 3.28, 8.96], [-4.08, 6.56, 9.81], [-3.38, 3.28, 9.81], [-1.47, 3.28, 11.01], [-5.98, 6.56, 11.01], [-2.99, 6.56, 11.02], [-4.46, 3.28, 11.02], [-1.92, 5.34, 11.03], [-5.53, 4.49, 11.03], [-1.92, 1.21, 11.03], [-5.54, 2.06, 11.03], [-3.4, 3.28, 12.24], [-4.06, 6.56, 12.24], [-1.08, 3.28, 13.09], [-0.41, 6.56, 13.09], [-4.47, 6.56, 14.3], [-2.98, 3.28, 14.3], [-5.96, 3.28, 14.3], [-1.49, 6.56, 14.3], [-4.89, 2.07, 14.3], [-2.57, 1.21, 14.3], [-4.89, 4.49, 14.3], [-2.57, 5.34, 14.3], [-0.41, 0.0, 15.52], [-1.08, 3.28, 15.52], [-4.06, 6.56, 16.37], [-3.4, 3.28, 16.37], [-1.49, 3.28, 17.58], [-5.96, 6.56, 17.58], [-2.98, 6.56, 17.58], [-4.47, 3.28, 17.58], [-1.9, 5.34, 17.58], [-5.55, 4.49, 17.58], [-1.9, 1.21, 17.58], [-5.55, 2.07, 17.58], [-3.4, 3.28, 18.79], [-4.06, 6.56, 18.79], [-1.08, 3.28, 19.65], [-0.41, 6.56, 19.65], [-4.47, 6.55, 20.81], [-2.99, 3.28, 20.83], [-5.96, 3.27, 20.85], [-1.5, 6.55, 20.83], [-4.88, 2.06, 20.86], [-2.56, 1.21, 20.9], [-4.89, 4.49, 20.87], [-2.57, 5.34, 20.87], [-0.41, 6.54, 22.04], [-1.01, 3.31, 22.12], [-4.12, 6.51, 23.0], [-3.45, 3.32, 22.96], [-1.47, 3.37, 24.17], [-6.01, 6.48, 24.05], [-2.95, 0.1, 24.11], [-4.4, 3.26, 24.24], [-1.89, 5.43, 24.03], [-5.51, 4.46, 24.52], [-1.87, 1.3, 23.94], [-5.47, 2.01, 24.32], [-3.26, 3.42, 25.39], [-3.74, 0.29, 25.52], [-7.2, 3.28, 6.56], [-6.21, 0.0, 6.56], [-10.51, 6.56, 7.79], [-8.87, 3.28, 7.79], [-0.04, 3.28, 7.61], [-7.42, 6.55, 7.61], [-10.82, 2.09, 7.61], [-8.56, 1.18, 7.61], [-10.82, 4.46, 7.61], [-8.56, 5.37, 7.61], [-6.44, 6.56, 8.96], [-6.98, 3.28, 8.96], [-10.04, 6.56, 9.81], [-9.34, 3.28, 9.81], [-7.43, 3.28, 11.01], [-0.02, 6.56, 11.01], [-8.95, 6.56, 11.02], [-10.43, 3.28, 11.02], [-7.88, 5.34, 11.03], [-11.5, 4.49, 11.03], [-7.88, 1.21, 11.03], [-11.5, 2.06, 11.03], [-9.36, 3.28, 12.24], [-10.02, 6.56, 12.24], [-7.04, 3.28, 13.09], [-6.38, 6.56, 13.09], [-10.43, 6.56, 14.3], [-8.94, 3.28, 14.3], [-11.92, 3.28, 14.3], [-7.45, 6.56, 14.3], [-10.85, 2.07, 14.3], [-8.53, 1.21, 14.3], [-10.85, 4.49, 14.3], [-8.53, 5.34, 14.3], [-6.38, 0.0, 15.52], [-7.04, 3.28, 15.52], [-10.02, 6.56, 16.37], [-9.36, 3.28, 16.37], [-7.45, 3.28, 17.58], [-11.92, 6.56, 17.58], [-8.94, 6.56, 17.58], [-10.43, 3.28, 17.58], [-7.87, 5.34, 17.58], [-11.51, 4.49, 17.58], [-7.87, 1.21, 17.58], [-11.51, 2.07, 17.58], [-9.36, 3.28, 18.79], [-10.02, 6.56, 18.79], [-7.04, 3.28, 19.65], [-6.38, 6.56, 19.65], [-10.44, 0.0, 20.81], [-8.95, 3.28, 20.83], [-11.92, 3.29, 20.85], [-7.46, 0.0, 20.83], [-10.85, 2.07, 20.86], [-8.53, 1.21, 20.88], [-10.84, 4.49, 20.86], [-8.53, 5.34, 20.9], [-6.37, 0.02, 22.04], [-6.97, 3.25, 22.12], [-10.08, 0.06, 23.0], [-9.41, 3.25, 22.96], [-7.43, 3.19, 24.17], [-0.04, 0.08, 24.05], [-8.91, 6.46, 24.11], [-10.37, 3.31, 24.24], [-7.83, 5.27, 23.94], [-11.44, 4.55, 24.33], [-7.85, 1.14, 24.03], [-11.47, 2.11, 24.51], [-9.22, 3.15, 25.39], [-9.7, 6.27, 25.52], [-8.88, 4.1, 36.64], [-0.28, 4.1, 36.22], [-10.2, 2.46, 34.46], [-1.56, 2.46, 33.95], [-11.61, 4.1, 32.03], [-8.88, 2.46, 31.6], [-1.07, 2.4, 29.68], [-10.3, 4.1, 29.19], [-8.32, 2.74, 27.3], [-11.77, 2.16, 26.93], [-2.92, 5.74, 36.64], [-6.24, 5.74, 36.22], [-4.24, 4.1, 34.46], [-7.52, 4.1, 33.95], [-5.65, 5.74, 32.03], [-2.92, 4.1, 31.6], [-7.04, 4.17, 29.68], [-4.28, 5.75, 29.24], [-2.36, 3.83, 27.3], [-5.8, 4.41, 26.93], [-8.88, 0.82, 36.64], [-0.28, 0.82, 36.22], [-10.2, 5.74, 34.46], [-1.56, 5.74, 33.95], [-11.61, 0.82, 32.03], [-8.88, 5.74, 31.6], [-1.06, 5.72, 29.65], [-10.24, 0.82, 29.24], [-8.34, 5.97, 27.23], [-11.6, 5.47, 26.91], [-2.92, 2.46, 36.64], [-6.24, 2.46, 36.22], [-4.24, 0.83, 34.46], [-7.52, 0.82, 33.95], [-5.65, 2.46, 32.03], [-2.92, 0.82, 31.6], [-7.02, 0.85, 29.65], [-4.34, 2.46, 29.19], [-2.38, 0.6, 27.23], [-5.63, 1.09, 26.91]], "relaxed_positions_A": [[-1.24, 3.28, 6.56], [-0.25, 0.0, 6.56], [-4.54, 6.56, 7.79], [-2.91, 3.28, 7.79], [-6.0, 3.28, 7.61], [-1.46, 6.55, 7.61], [-4.85, 2.09, 7.61], [-2.6, 1.18, 7.61], [-4.85, 4.46, 7.61], [-2.6, 5.37, 7.61], [-0.48, 6.56, 8.96], [-1.02, 3.28, 8.96], [-4.08, 6.56, 9.81], [-3.38, 3.28, 9.81], [-1.47, 3.28, 11.01], [-5.98, 6.56, 11.01], [-2.99, 6.56, 11.02], [-4.46, 3.28, 11.02], [-1.92, 5.34, 11.03], [-5.53, 4.49, 11.03], [-1.92, 1.21, 11.03], [-5.54, 2.06, 11.03], [-3.4, 3.28, 12.24], [-4.06, 6.56, 12.24], [-1.08, 3.28, 13.09], [-0.41, 6.56, 13.09], [-4.47, 6.56, 14.3], [-2.98, 3.28, 14.3], [-5.96, 3.28, 14.3], [-1.49, 6.56, 14.3], [-4.89, 2.07, 14.3], [-2.57, 1.21, 14.3], [-4.89, 4.49, 14.3], [-2.57, 5.34, 14.3], [-0.41, 0.0, 15.52], [-1.08, 3.28, 15.52], [-4.06, 6.56, 16.37], [-3.4, 3.28, 16.37], [-1.49, 3.28, 17.58], [-5.96, 6.56, 17.58], [-2.98, 6.56, 17.58], [-4.47, 3.28, 17.58], [-1.9, 5.34, 17.58], [-5.55, 4.49, 17.58], [-1.9, 1.21, 17.58], [-5.55, 2.07, 17.58], [-3.4, 3.28, 18.79], [-4.06, 6.56, 18.79], [-1.08, 3.28, 19.65], [-0.41, 6.56, 19.65], [-4.47, 6.55, 20.86], [-2.98, 3.28, 20.88], [-5.96, 3.27, 20.86], [-1.49, 6.55, 20.85], [-4.88, 2.06, 20.85], [-2.56, 1.21, 20.88], [-4.89, 4.49, 20.85], [-2.57, 5.34, 20.86], [-0.39, 6.54, 22.04], [-1.03, 3.3, 22.1], [-4.08, 6.5, 22.98], [-3.48, 3.32, 22.94], [-1.49, 3.35, 24.21], [-5.96, 6.49, 24.09], [-2.93, 0.08, 24.12], [-4.43, 3.26, 24.23], [-1.86, 5.41, 24.05], [-5.52, 4.45, 24.51], [-1.86, 1.29, 23.91], [-5.49, 2.01, 24.3], [-3.28, 3.39, 25.36], [-3.82, 0.24, 25.47], [-7.2, 3.28, 6.56], [-6.21, 0.0, 6.56], [-10.51, 6.56, 7.79], [-8.87, 3.28, 7.79], [-0.04, 3.28, 7.61], [-7.42, 6.55, 7.61], [-10.82, 2.09, 7.61], [-8.56, 1.18, 7.61], [-10.82, 4.46, 7.61], [-8.56, 5.37, 7.61], [-6.44, 6.56, 8.96], [-6.98, 3.28, 8.96], [-10.04, 6.56, 9.81], [-9.34, 3.28, 9.81], [-7.43, 3.28, 11.01], [-0.02, 6.56, 11.01], [-8.95, 6.56, 11.02], [-10.43, 3.28, 11.02], [-7.88, 5.34, 11.03], [-11.5, 4.49, 11.03], [-7.88, 1.21, 11.03], [-11.5, 2.06, 11.03], [-9.36, 3.28, 12.24], [-10.02, 6.56, 12.24], [-7.04, 3.28, 13.09], [-6.38, 6.56, 13.09], [-10.43, 6.56, 14.3], [-8.94, 3.28, 14.3], [-11.92, 3.28, 14.3], [-7.45, 6.56, 14.3], [-10.85, 2.07, 14.3], [-8.53, 1.21, 14.3], [-10.85, 4.49, 14.3], [-8.53, 5.34, 14.3], [-6.38, 0.0, 15.52], [-7.04, 3.28, 15.52], [-10.02, 6.56, 16.37], [-9.36, 3.28, 16.37], [-7.45, 3.28, 17.58], [-11.92, 6.56, 17.58], [-8.94, 6.56, 17.58], [-10.43, 3.28, 17.58], [-7.87, 5.34, 17.58], [-11.51, 4.49, 17.58], [-7.87, 1.21, 17.58], [-11.51, 2.07, 17.58], [-9.36, 3.28, 18.79], [-10.02, 6.56, 18.79], [-7.04, 3.28, 19.65], [-6.38, 6.56, 19.65], [-10.43, 0.0, 20.86], [-8.95, 3.28, 20.88], [-11.92, 3.28, 20.86], [-7.45, 0.0, 20.85], [-10.85, 2.07, 20.85], [-8.53, 1.21, 20.86], [-10.84, 4.49, 20.85], [-8.53, 5.35, 20.88], [-6.35, 0.02, 22.04], [-6.99, 3.26, 22.1], [-10.04, 0.06, 22.98], [-9.44, 3.24, 22.94], [-7.45, 3.2, 24.21], [0.01, 0.07, 24.09], [-8.89, 6.48, 24.12], [-10.4, 3.3, 24.23], [-7.82, 5.27, 23.91], [-11.45, 4.54, 24.3], [-7.83, 1.15, 24.05], [-11.49, 2.1, 24.51], [-9.24, 3.17, 25.36], [-9.78, 6.32, 25.47], [-9.17, 4.09, 36.66], [-0.56, 4.09, 36.24], [-10.49, 2.46, 34.48], [-1.84, 2.46, 33.97], [-11.9, 4.1, 32.05], [-9.17, 2.46, 31.62], [-1.35, 2.35, 29.71], [-10.61, 4.0, 29.23], [-8.56, 2.77, 27.31], [-11.97, 2.15, 26.98], [-3.21, 5.73, 36.66], [-6.53, 5.73, 36.24], [-4.53, 4.1, 34.48], [-7.81, 4.1, 33.97], [-5.94, 5.74, 32.05], [-3.21, 4.1, 31.62], [-7.31, 4.21, 29.71], [-4.61, 5.81, 29.27], [-2.6, 3.78, 27.31], [-6.01, 4.41, 26.98], [-9.17, 0.81, 36.66], [-0.56, 0.82, 36.24], [-10.49, 5.74, 34.48], [-1.84, 5.74, 33.97], [-11.9, 0.82, 32.05], [-9.17, 5.74, 31.62], [-1.34, 5.67, 29.69], [-10.57, 0.75, 29.27], [-8.65, 5.95, 27.31], [-11.85, 5.47, 26.98], [-3.21, 2.45, 36.66], [-6.53, 2.45, 36.24], [-4.53, 0.82, 34.48], [-7.81, 0.82, 33.97], [-5.94, 2.46, 32.05], [-3.21, 0.82, 31.62], [-7.3, 0.89, 29.69], [-4.65, 2.55, 29.23], [-2.69, 0.61, 27.31], [-5.88, 1.09, 26.98]], "largest_force_eV_per_A": 0.06}, "run_times": ["structure search with the learned potential PET-MAD and D3 (184 atoms): 582 s on 16 vCPUs (Intel Xeon).", "r²SCAN+rVV10 potentials and edges of a bulk crystal in our DFT code (12 atoms): 7 s on 16 vCPUs (AMD EPYC).", "HSE06 band edges of a bulk crystal in our DFT code (12 atoms): 29 s on 16 vCPUs (Intel Xeon).", "r²SCAN+rVV10 relaxation of a slab in our DFT code, 3 runs (40 to 184 atoms): 171 to 2,317 s each on 16 vCPUs (AMD EPYC, Intel Xeon).", "r²SCAN+rVV10 single point of a slab in our DFT code (184 atoms): 881 s on 60 vCPUs (Intel Xeon).", "r²SCAN+rVV10 single point of a slab in our DFT code, 2 runs (40 to 144 atoms): 140 to 185 s each on 16 vCPUs (AMD EPYC)."]}